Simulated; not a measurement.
{"material": "I-42m Ag₂ZnSnS₄(110) on I-4 ZnAl₂Te₄(100)", "family": "junctions of semiconductors and insulators", "design": {"substrate": "ZnAl2Te4", "film": "Ag2ZnSnS4", "fit": 1}, "method": "One abrupt interface between two stoichiometric slabs in vacuum, at 0 K, with the film strained to the substrate. Indices are on the axes of each space group's standard setting. Each crystal was relaxed beforehand in r²SCAN+rVV10 in VASP. The learned potential PET-MAD ranked its faces and endings, and with D3 chose the arrangement, and but for magnetic metals and some other magnets set the film's thinning and inner displacements and each slab's far face, which DFT holds as they are. r²SCAN+rVV10 in our DFT code (PAW, 480 eV, dipole correction) relaxed up to 6 Å on each side of the interface, and the same atoms of each slab alone, for up to three pairs of endings. The values are those of the pair with the highest work of separation less the cost of its two cuts, which is the potential's less what the bare slabs gain in DFT. Band edges are those of the unstrained bulk crystals in HSE06, plus any spin–orbit shift from r²SCAN in VASP, lined up by the atoms' potentials in each slab's middle, and followed to the interface along any field there.", "check_against_measurements": {"summary": "The valence offsets were compared with published measurements on 103 pairs, whatever face was measured, and the conduction offsets on 40, many of them derived from measured gaps. They were 0.91 and 0.93 eV off (root mean square). Half of the valence offsets were within 0.38 eV, but 19 missed by over 1 eV, and the worst by 3.9 eV. Sorted afterwards, those with a face that is said to be made neutral by a partly filled plane, or with a warning of a field, did no better than predicting no change, and those with a gap of over 6 eV were about 1.2 eV off. The work and the dipole are unchecked. About a fifth of the library was added after this comparison: most of its magnets, ordered alloys and semimetals, every crystal of over 24 atoms, and those with Pr, Nd or a noble gas.", "properties": {"valence offset": {"bar": "missed, with a mean error in a change of 0.92 eV, against a bar of 0.35 and 1.76 for predicting no change", "least_change_taken_as_resolved": "0.95 eV"}, "conduction offset": {"bar": "missed, with a mean error in a change of 0.70 eV, against a bar of 0.35 and 1.42 for predicting no change", "least_change_taken_as_resolved": "0.95 eV"}}}, "known_limit": "Our DFT code often warns that a k-mesh, which is shifted off Γ, lacks the crystal's symmetry. For 107 bulk crystals with that warning, the HSE06 gaps were within 0.1 eV of VASP's. Its effect on the slabs is untested.", "warnings": ["Nothing tests how far the two crystals would react in time, or whether this interface could be grown. Other faces, endings or oxygen contents can give very different values."], "caution": "Some of these results are doubtful; see the notes after them.", "substrate": {"formula": "ZnAl2Te4", "space_group": "I-4", "lattice_lengths_A": [6.006, 6.006, 11.836], "face": "(100)", "cells_in_the_ending": 1, "outer_planes_before_relaxing": "Te₂, ZnAl₂ at 1.6 Å (the cut goes through a plane of Te₄, and leaves it partly filled, with Te₂)", "on_the_relaxed_bare_face": "each element's outermost atom lies at a depth of 0.0 Å for Te, 1.5 Å for Al and 2.0 Å for Zn", "hse06_gap_eV": 2.2, "r2scan_rvv10_gap_without_spin_orbit_coupling_eV": 2.06, "spin_orbit_coupling_included": true, "bare_ionisation_energy_eV": 6.1, "bare_electron_affinity_eV": 3.9}, "film": {"formula": "Ag2ZnSnS4", "space_group": "I-42m", "lattice_lengths_A": [5.451, 5.451, 12.152], "face": "(110)", "cells_in_the_ending": 1, "outer_planes_before_relaxing": "AgS, ZnSnS₂ at 2.0 Å (the cut goes through a plane of Ag₂S₂, and leaves it partly filled, with AgS)", "on_the_relaxed_bare_face": "each element's outermost atom lies at a depth of 0.0 Å for S, 0.9 Å for Ag, 2.0 Å for Sn and 2.6 Å for Zn", "note": "The lattice lengths are the unstrained crystal's, and the bare levels the strained film's.", "hse06_gap_eV": 1.32, "r2scan_rvv10_gap_without_spin_orbit_coupling_eV": 0.64, "spin_orbit_coupling_included": true, "bare_ionisation_energy_eV": 6.51, "bare_electron_affinity_eV": 5.19}, "fit": "3 cells of Ag₂ZnSnS₄(110) on 2 of ZnAl₂Te₄(100), with [001] along [010], in 142.2 Å² and 228 atoms; the film is strained by +2.4% and −1.1% in the plane and −0.1% along its normal", "values": {"valence_offset_eV": 0.01, "conduction_offset_eV": -0.86, "work_of_separation_J_per_m2": 0.21, "shortest_distance_across_A": 2.27, "interface_dipole_eV": 0.42, "alignment": "between types I and II, as the two valence edges are nearly level"}, "standard_errors": {}, "definitions": {"valence_offset_eV": "The film's valence edge less the substrate's.", "conduction_offset_eV": "The film's conduction edge less the substrate's.", "work_of_separation_J_per_m2": "The energy to part the interface into two relaxed slabs, with the film still strained.", "shortest_distance_across_A": "The shortest distance between an atom of the substrate and one of the film.", "interface_dipole_eV": "How far joining raises the film's levels against the substrate's, from where a common vacuum level puts them."}, "search": ["the learned potential PET-MAD, with D3's dispersion, relaxed 32 placings, and has a work of separation of 0.31 J/m² for this one", "ZnAl₂Te₄ ends, before relaxing and in one cell of its face, in Te₂, ZnAl₂ at 1.6 Å (the cut goes through a plane of Te₄, and leaves it partly filled, with Te₂)", "Ag₂ZnSnS₄ ends, before relaxing and in one cell of its face, in AgS, ZnSnS₂ at 2.0 Å (the cut goes through a plane of Ag₂S₂, and leaves it partly filled, with AgS)"], "other_endings": [], "bonding": "shortest distance across 2.27 Å (S–Al, the film's atom first); contacts within 1.17 times their covalent radii and 0.7 Å of both atoms' shortest: S–Al 0.7 per nm² at 2.27 Å, Ag–Al 1.4 per nm² at 2.53–2.94 Å, Ag–Te 2.1 per nm² at 2.73–2.90 Å, S–Te 0.7 per nm² at 2.75 Å", "structure": {"cell_A": [[-12.012, 0.0, 0.0], [-6.006, -11.836, 0.0], [0.0, 0.0, 56.0]], "symbols": "Te Te Zn Al Al Te Te Te Te Zn Al Al Te Te Te Te Zn Al Al Te Te Te Te Zn Al Al Te Te Te Te Zn Al Al Te Te Te Te Zn Al Al Te Te Te Te Zn Al Al Te Te Te Te Zn Al Al Te Te Te Te Zn Al Al Te Te Te Te Zn Al Al Te Te Te Te Zn Al Al Te Te Te Te Zn Al Al Te Te S Ag Zn Sn S S S Ag Ag S Zn Sn S S S Ag Ag S Zn Sn S S S Ag Ag S Zn Sn S S S Ag Ag S Zn Sn S S S Ag Ag S Zn Sn S S Ag S S Ag Zn Sn S S S Ag Ag S Zn Sn S S S Ag Ag S Zn Sn S S S Ag Ag S Zn Sn S S S Ag Ag S Zn Sn S S S Ag Ag S Zn Sn S S Ag S S Ag Zn Sn S S S Ag Ag S Zn Sn S S S Ag Ag S Zn Sn S S S Ag Ag S Zn Sn S S S Ag Ag S Zn Sn S S S Ag Ag S Zn Sn S S Ag S", "substrate_atoms": 84, "positions_from_the_learned_potential_A": [[-7.46, -4.5, 6.68], [-10.57, -1.43, 6.76], [-8.61, -5.41, 8.71], [-3.41, -0.48, 8.78], [-12.05, -3.02, 8.18], [-10.58, -10.23, 9.78], [-7.42, -7.48, 9.82], [-7.5, -1.63, 10.01], [-10.53, -4.28, 10.02], [-12.02, -11.81, 11.42], [-12.01, -5.93, 11.41], [-9.0, -8.86, 11.42], [-7.58, -4.35, 12.82], [-10.42, -1.57, 12.85], [-10.6, -7.49, 12.98], [-7.44, -10.27, 13.0], [-9.01, -5.92, 14.41], [-3.0, 0.0, 14.41], [-12.01, -2.96, 14.41], [-10.58, -10.27, 15.83], [-7.42, -7.49, 15.85], [-7.6, -1.57, 15.98], [-10.44, -4.35, 16.0], [-6.01, 0.0, 17.42], [-12.01, -5.92, 17.42], [-9.01, -8.88, 17.42], [-7.58, -4.35, 18.83], [-10.42, -1.57, 18.85], [-10.6, -7.49, 18.99], [-7.44, -10.27, 19.01], [-9.04, -5.89, 20.42], [-9.05, -11.81, 20.4], [-12.02, -2.93, 20.41], [-10.25, -10.12, 21.84], [-7.61, -7.53, 22.13], [-7.58, -1.53, 22.06], [-10.41, -4.25, 22.07], [-12.11, -11.38, 22.85], [-12.04, -6.0, 23.05], [-8.42, -8.2, 24.6], [-11.08, -7.72, 24.69], [-7.87, -10.71, 25.26], [-13.46, -4.5, 6.68], [-4.56, -1.43, 6.76], [-14.62, -5.41, 8.71], [-9.42, -0.48, 8.78], [-6.04, -3.02, 8.18], [-16.59, -10.23, 9.78], [-13.43, -7.48, 9.82], [-1.49, -1.63, 10.01], [-4.52, -4.28, 10.02], [-6.01, -11.81, 11.42], [-6.0, -5.93, 11.41], [-15.0, -8.86, 11.42], [-13.58, -4.35, 12.82], [-4.42, -1.57, 12.85], [-4.59, -7.49, 12.98], [-13.45, -10.27, 13.0], [-3.0, -5.92, 14.41], [-9.01, 0.0, 14.41], [-6.01, -2.96, 14.41], [-16.58, -10.27, 15.83], [-13.43, -7.49, 15.85], [-1.59, -1.57, 15.98], [-4.44, -4.35, 16.0], [0.0, 0.0, 17.42], [-6.01, -5.92, 17.42], [-15.02, -8.88, 17.42], [-13.58, -4.35, 18.83], [-4.42, -1.57, 18.85], [-4.59, -7.49, 18.99], [-13.45, -10.27, 19.01], [-3.09, -5.83, 20.34], [-9.01, -0.03, 20.4], [-6.03, -2.91, 20.39], [-16.48, -10.32, 21.97], [-13.46, -7.49, 21.53], [-1.62, -1.59, 21.99], [-4.39, -4.19, 22.02], [-6.47, -11.46, 23.22], [-5.51, -6.31, 22.87], [-14.78, -8.89, 23.35], [-4.04, -7.15, 24.78], [-13.04, -10.1, 25.02], [-13.9, -7.25, 49.32], [-12.17, -8.52, 48.45], [-9.45, -7.31, 46.72], [-15.07, -7.51, 47.32], [-10.42, -9.36, 47.13], [-10.56, -5.5, 47.45], [-7.71, -7.46, 45.26], [-12.06, -5.58, 45.42], [-12.22, -9.34, 45.27], [-13.82, -7.4, 45.21], [-15.18, -7.45, 43.32], [-9.19, -7.46, 43.32], [-10.54, -5.43, 43.32], [-10.55, -9.48, 43.32], [-13.78, -7.46, 41.44], [-12.2, -9.44, 41.39], [-12.2, -5.49, 41.4], [-7.78, -7.46, 41.35], [-9.17, -7.45, 39.47], [-15.19, -7.46, 39.47], [-10.54, -9.38, 39.47], [-10.55, -5.53, 39.47], [-7.78, -7.46, 37.59], [-12.2, -5.49, 37.54], [-12.2, -9.44, 37.55], [-13.79, -7.46, 37.5], [-15.18, -7.45, 35.62], [-9.19, -7.46, 35.62], [-10.54, -5.43, 35.62], [-10.55, -9.48, 35.62], [-13.78, -7.46, 33.74], [-12.2, -9.44, 33.69], [-12.2, -5.49, 33.7], [-7.78, -7.46, 33.65], [-9.17, -7.45, 31.77], [-15.19, -7.46, 31.77], [-10.54, -9.38, 31.77], [-10.55, -5.53, 31.77], [-7.74, -7.34, 29.95], [-12.26, -5.46, 29.93], [-12.09, -9.56, 29.72], [-13.75, -7.53, 29.81], [-9.73, -3.43, 28.4], [-9.17, -7.32, 28.0], [-10.72, -5.41, 27.87], [-10.47, -9.38, 27.76], [-5.86, -8.95, 25.85], [-7.64, -6.81, 26.19], [-7.9, -11.19, 49.32], [-12.17, -0.63, 48.45], [-15.45, -11.26, 46.72], [-9.07, -11.45, 47.32], [-10.42, -1.47, 47.13], [-16.57, -9.44, 47.45], [-13.72, -11.41, 45.26], [-6.05, -9.53, 45.42], [-12.22, -1.45, 45.27], [-7.81, -11.35, 45.21], [-9.17, -11.4, 43.32], [-15.19, -11.4, 43.32], [-16.55, -9.38, 43.32], [-10.55, -1.59, 43.32], [-7.78, -11.41, 41.44], [-12.2, -1.55, 41.39], [-6.2, -9.44, 41.4], [-13.79, -11.41, 41.35], [-15.18, -11.4, 39.47], [-9.19, -11.4, 39.47], [-10.54, -1.49, 39.47], [-16.55, -9.48, 39.47], [-13.78, -11.41, 37.59], [-6.19, -9.44, 37.54], [-12.2, -1.54, 37.55], [-7.78, -11.41, 37.5], [-9.17, -11.4, 35.62], [-15.19, -11.4, 35.62], [-16.55, -9.38, 35.62], [-10.55, -1.59, 35.62], [-7.78, -11.41, 33.74], [-12.2, -1.55, 33.69], [-6.2, -9.44, 33.7], [-13.79, -11.41, 33.65], [-15.18, -11.4, 31.77], [-9.19, -11.4, 31.77], [-10.54, -1.49, 31.77], [-16.55, -9.48, 31.77], [-13.78, -11.46, 29.84], [-6.21, -9.33, 29.86], [-12.18, -1.61, 29.87], [-7.72, -11.38, 29.81], [-15.51, -7.36, 28.41], [-15.34, -11.56, 27.98], [-16.51, -9.4, 27.91], [-10.86, -1.59, 27.71], [-6.41, -1.18, 26.74], [-8.43, -0.33, 25.74], [-7.9, -3.3, 49.32], [-6.16, -4.58, 48.45], [-3.44, -3.37, 46.72], [-9.07, -3.56, 47.32], [-4.42, -5.41, 47.13], [-4.55, -1.55, 47.45], [-13.72, -3.52, 45.26], [-6.05, -1.64, 45.42], [-6.21, -5.4, 45.27], [-7.81, -3.46, 45.21], [-9.17, -3.51, 43.32], [-3.18, -3.51, 43.32], [-4.53, -1.49, 43.32], [-4.54, -5.53, 43.32], [-7.78, -3.52, 41.44], [-6.19, -5.49, 41.39], [-6.2, -1.54, 41.4], [-13.79, -3.52, 41.35], [-3.17, -3.51, 39.47], [-9.19, -3.51, 39.47], [-4.53, -5.43, 39.47], [-4.54, -1.59, 39.47], [-13.78, -3.52, 37.59], [-6.19, -1.55, 37.54], [-6.2, -5.49, 37.55], [-7.78, -3.52, 37.5], [-9.17, -3.51, 35.62], [-3.18, -3.51, 35.62], [-4.53, -1.49, 35.62], [-4.54, -5.53, 35.62], [-7.78, -3.52, 33.74], [-6.19, -5.49, 33.69], [-6.2, -1.54, 33.7], [-13.79, -3.52, 33.65], [-3.17, -3.51, 31.77], [-9.19, -3.51, 31.77], [-4.53, -5.43, 31.77], [-4.54, -1.59, 31.77], [-1.81, -3.51, 29.89], [-6.04, -1.54, 29.68], [-6.11, -5.37, 29.76], [-7.86, -3.46, 29.71], [-9.2, -11.26, 28.07], [-2.93, -3.64, 27.74], [-4.28, -1.48, 27.73], [-4.56, -5.46, 27.76], [-12.19, -5.41, 25.65], [-13.64, -3.51, 25.79]], "relaxed_positions_A": [[-7.46, -4.5, 6.68], [-10.57, -1.43, 6.76], [-8.61, -5.41, 8.71], [-3.41, -0.48, 8.78], [-12.05, -3.02, 8.18], [-10.58, -10.23, 9.78], [-7.42, -7.48, 9.82], [-7.5, -1.63, 10.01], [-10.53, -4.28, 10.02], [-12.02, -11.81, 11.42], [-12.01, -5.93, 11.41], [-9.0, -8.86, 11.42], [-7.58, -4.35, 12.82], [-10.42, -1.57, 12.85], [-10.6, -7.49, 12.98], [-7.44, -10.27, 13.0], [-9.01, -5.92, 14.41], [-3.0, 0.0, 14.41], [-12.01, -2.96, 14.41], [-10.58, -10.27, 15.83], [-7.42, -7.49, 15.85], [-7.6, -1.57, 15.98], [-10.44, -4.35, 16.0], [-6.01, 0.0, 17.42], [-12.01, -5.92, 17.42], [-9.01, -8.88, 17.42], [-7.58, -4.35, 18.83], [-10.42, -1.57, 18.85], [-10.6, -7.49, 18.99], [-7.44, -10.27, 19.01], [-9.04, -5.89, 20.44], [-9.03, -11.84, 20.42], [-11.98, -2.98, 20.43], [-10.23, -10.12, 21.83], [-7.59, -7.51, 22.14], [-7.57, -1.54, 22.08], [-10.4, -4.31, 22.04], [-12.11, -11.37, 22.85], [-12.32, -5.73, 23.25], [-8.46, -8.29, 24.59], [-11.06, -7.69, 24.64], [-7.81, -10.78, 25.26], [-13.46, -4.5, 6.68], [-4.56, -1.43, 6.76], [-14.62, -5.41, 8.71], [-9.42, -0.48, 8.78], [-6.04, -3.02, 8.18], [-16.59, -10.23, 9.78], [-13.43, -7.48, 9.82], [-1.49, -1.63, 10.01], [-4.52, -4.28, 10.02], [-6.01, -11.81, 11.42], [-6.0, -5.93, 11.41], [-15.0, -8.86, 11.42], [-13.58, -4.35, 12.82], [-4.42, -1.57, 12.85], [-4.59, -7.49, 12.98], [-13.45, -10.27, 13.0], [-3.0, -5.92, 14.41], [-9.01, 0.0, 14.41], [-6.01, -2.96, 14.41], [-16.58, -10.27, 15.83], [-13.43, -7.49, 15.85], [-1.59, -1.57, 15.98], [-4.44, -4.35, 16.0], [0.0, 0.0, 17.42], [-6.01, -5.92, 17.42], [-15.02, -8.88, 17.42], [-13.58, -4.35, 18.83], [-4.42, -1.57, 18.85], [-4.59, -7.49, 18.99], [-13.45, -10.27, 19.01], [-3.04, -5.87, 20.37], [-9.01, -0.03, 20.42], [-6.02, -2.92, 20.41], [-16.45, -10.3, 21.97], [-13.38, -7.47, 21.54], [-1.58, -1.61, 22.0], [-4.37, -4.21, 22.03], [-6.41, -11.47, 23.23], [-5.52, -6.3, 22.94], [-14.73, -8.82, 23.32], [-4.01, -7.14, 24.82], [-12.95, -10.0, 24.98], [-13.99, -7.24, 49.37], [-12.26, -8.51, 48.5], [-9.54, -7.3, 46.77], [-15.16, -7.49, 47.37], [-10.51, -9.34, 47.18], [-10.65, -5.49, 47.5], [-7.8, -7.45, 45.31], [-12.14, -5.57, 45.47], [-12.3, -9.33, 45.33], [-13.91, -7.39, 45.26], [-15.27, -7.44, 43.37], [-9.28, -7.44, 43.38], [-10.63, -5.42, 43.37], [-10.64, -9.46, 43.37], [-13.87, -7.45, 41.49], [-12.29, -9.43, 41.44], [-12.29, -5.48, 41.45], [-7.87, -7.45, 41.4], [-9.26, -7.44, 39.52], [-15.28, -7.44, 39.52], [-10.63, -9.36, 39.52], [-10.64, -5.52, 39.52], [-7.86, -7.45, 37.64], [-12.29, -5.48, 37.59], [-12.29, -9.42, 37.6], [-13.87, -7.45, 37.55], [-15.27, -7.44, 35.67], [-9.28, -7.44, 35.67], [-10.63, -5.42, 35.67], [-10.64, -9.46, 35.67], [-13.87, -7.45, 33.79], [-12.29, -9.43, 33.74], [-12.29, -5.48, 33.75], [-7.87, -7.45, 33.7], [-9.26, -7.44, 31.82], [-15.28, -7.44, 31.82], [-10.63, -9.36, 31.82], [-10.64, -5.52, 31.82], [-7.84, -7.35, 29.98], [-12.29, -5.49, 29.9], [-12.14, -9.56, 29.74], [-13.81, -7.53, 29.87], [-9.77, -3.4, 28.42], [-9.24, -7.33, 27.99], [-10.76, -5.38, 27.85], [-10.53, -9.41, 27.77], [-5.87, -8.94, 25.82], [-7.66, -6.88, 26.18], [-7.98, -11.18, 49.37], [-12.26, -0.62, 48.5], [-15.54, -11.24, 46.77], [-9.15, -11.44, 47.37], [-10.51, -1.45, 47.18], [-16.65, -9.43, 47.5], [-13.81, -11.4, 45.31], [-6.14, -9.51, 45.47], [-12.3, -1.44, 45.33], [-7.9, -11.33, 45.26], [-9.26, -11.38, 43.37], [-15.28, -11.39, 43.38], [-16.63, -9.36, 43.37], [-10.64, -1.57, 43.37], [-7.86, -11.4, 41.49], [-12.29, -1.54, 41.44], [-6.28, -9.42, 41.45], [-13.87, -11.39, 41.4], [-15.27, -11.38, 39.52], [-9.28, -11.39, 39.52], [-10.63, -1.47, 39.52], [-16.64, -9.46, 39.52], [-13.87, -11.4, 37.64], [-6.28, -9.43, 37.59], [-12.29, -1.53, 37.6], [-7.87, -11.39, 37.55], [-9.26, -11.38, 35.67], [-15.28, -11.39, 35.67], [-16.63, -9.36, 35.67], [-10.64, -1.57, 35.67], [-7.86, -11.4, 33.79], [-12.29, -1.54, 33.74], [-6.28, -9.42, 33.75], [-13.87, -11.39, 33.7], [-15.27, -11.38, 31.82], [-9.28, -11.39, 31.82], [-10.63, -1.47, 31.82], [-16.64, -9.46, 31.82], [-13.89, -11.43, 29.88], [-6.25, -9.3, 29.83], [-12.26, -1.6, 29.9], [-7.77, -11.36, 29.9], [-15.57, -7.36, 28.45], [-15.4, -11.55, 27.97], [-16.56, -9.39, 27.92], [-10.94, -1.58, 27.76], [-6.48, -1.1, 26.79], [-8.48, -0.3, 25.77], [-7.98, -3.29, 49.37], [-6.25, -4.56, 48.5], [-3.53, -3.35, 46.77], [-9.15, -3.55, 47.37], [-4.5, -5.4, 47.18], [-4.64, -1.54, 47.5], [-13.81, -3.51, 45.31], [-6.14, -1.62, 45.47], [-6.3, -5.38, 45.33], [-7.9, -3.44, 45.26], [-9.26, -3.49, 43.37], [-3.27, -3.5, 43.38], [-4.62, -1.47, 43.37], [-4.63, -5.52, 43.37], [-7.86, -3.5, 41.49], [-6.28, -5.48, 41.44], [-6.28, -1.53, 41.45], [-13.87, -3.5, 41.4], [-3.26, -3.49, 39.52], [-9.28, -3.5, 39.52], [-4.62, -5.42, 39.52], [-4.63, -1.57, 39.52], [-13.87, -3.5, 37.64], [-6.28, -1.54, 37.59], [-6.28, -5.48, 37.6], [-7.87, -3.5, 37.55], [-9.26, -3.49, 35.67], [-3.27, -3.5, 35.67], [-4.62, -1.47, 35.67], [-4.63, -5.52, 35.67], [-7.86, -3.5, 33.79], [-6.28, -5.48, 33.74], [-6.28, -1.53, 33.75], [-13.87, -3.5, 33.7], [-3.26, -3.49, 31.82], [-9.28, -3.5, 31.82], [-4.62, -5.42, 31.82], [-4.63, -1.57, 31.82], [-1.85, -3.52, 30.0], [-6.14, -1.48, 29.74], [-6.22, -5.36, 29.82], [-7.93, -3.43, 29.78], [-9.34, -11.27, 28.25], [-3.05, -3.59, 27.87], [-4.4, -1.43, 27.84], [-4.64, -5.47, 27.85], [-12.24, -5.27, 25.74], [-13.81, -3.45, 25.91]], "largest_force_eV_per_A": 0.062}, "notes_on_the_results": {"warnings": ["ZnAl₂Te₄'s bare levels, and so the dipole, are those of its partly filled plane, and may be far from a real surface's. So may the line-up, where the crystals hardly bond.", "Ag₂ZnSnS₄'s bare levels, and so the dipole, are those of its partly filled plane, and may be far from a real surface's. So may the line-up, where the crystals hardly bond.", "The joined cell has next to no gap in r²SCAN, so the offsets depend on how the states there are filled.", "The joined cell has rearranged, moving an atom of Al in ZnAl₂Te₄ by 1.4 Å, and another search could end elsewhere.", "In the joined cell, through much of the slab of ZnAl₂Te₄, some distances between neighbours have changed by about 0.5 Å beyond any strain, so it may no longer have the structure that is named."]}, "run_times": ["structure search with the learned potential PET-MAD and D3 (228 atoms): 741 s on 16 vCPUs (AMD EPYC).", "r²SCAN+rVV10 potentials and edges of a bulk crystal in our DFT code, 2 runs (7 to 8 atoms): 5 to 11 s each on 16 vCPUs (AMD EPYC, Intel Xeon).", "HSE06 band edges of a bulk crystal in our DFT code, 2 runs (7 to 8 atoms): 9 to 12 s each on 16 vCPUs (AMD EPYC).", "r²SCAN+rVV10 relaxation of a slab in our DFT code, 3 runs (84 to 228 atoms): 130 to 1,051 s each on 16 vCPUs (AMD EPYC).", "r²SCAN+rVV10 single point of a slab in our DFT code, 3 runs (84 to 228 atoms): 76 to 368 s each on 16 vCPUs (AMD EPYC, Intel Xeon)."]}